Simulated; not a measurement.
{"material": "Pnma BiF₃(010) on I4/mmm Ca₄As₂O(001)", "family": "junctions of semiconductors and insulators", "design": {"substrate": "Ca4As2O", "film": "BiF3", "fit": 1}, "method": "One abrupt interface between two stoichiometric slabs in vacuum, at 0 K, with the film strained to the substrate. Indices are on the axes of each space group's standard setting. Each crystal was relaxed beforehand in r²SCAN+rVV10 in VASP. The learned potential PET-MAD ranked its faces and endings, and with D3 chose the arrangement, and but for magnetic metals and some other magnets set the film's thinning and inner displacements and each slab's far face, which DFT holds as they are. r²SCAN+rVV10 in our DFT code (PAW, 480 eV, dipole correction) relaxed up to 6 Å on each side of the interface, and the same atoms of each slab alone, for up to three pairs of endings. The values are those of the pair with the highest work of separation less the cost of its two cuts, which is the potential's less what the bare slabs gain in DFT. Band edges are those of the unstrained bulk crystals in HSE06, plus any spin–orbit shift, lined up by the atoms' potentials in each slab's middle, and followed to the interface along any field there. The spin–orbit shifts of BiF₃ are HSE06's own, on that build. They're how far the whole zone's edges move, against the mean potential, when the coupling is turned on. The spin–orbit shifts of Ca₄As₂O are from r²SCAN in VASP.", "check_against_measurements": {"summary": "The valence offsets were compared with published measurements on 103 pairs, whatever face was measured, and the conduction offsets on 40, many of them derived from measured gaps. They were 0.91 and 0.93 eV off (root mean square). Half of the valence offsets were within 0.38 eV, but 19 missed by over 1 eV, and the worst by 3.9 eV. Sorted afterwards, those with a face that is said to be made neutral by a partly filled plane, or with a warning of a field, did no better than predicting no change, and those with a gap of over 6 eV were about 1.2 eV off. The work and the dipole are unchecked. About a fifth of the library was added after this comparison: most of its magnets, ordered alloys and semimetals, every crystal of over 24 atoms, and those with Pr, Nd or a noble gas.", "properties": {"valence offset": {"bar": "missed, with a mean error in a change of 0.92 eV, against a bar of 0.35 and 1.76 for predicting no change", "least_change_taken_as_resolved": "0.95 eV"}, "conduction offset": {"bar": "missed, with a mean error in a change of 0.70 eV, against a bar of 0.35 and 1.42 for predicting no change", "least_change_taken_as_resolved": "0.95 eV"}}}, "known_limit": "Our DFT code often warns that a k-mesh, which is shifted off Γ, lacks the crystal's symmetry. For 107 bulk crystals with that warning, the HSE06 gaps were within 0.1 eV of VASP's. Its effect on the slabs is untested.", "warnings": ["Nothing tests how far the two crystals would react in time, or whether this interface could be grown. Other faces, endings or oxygen contents can give very different values."], "caution": "Some of these results are doubtful; see the notes after them.", "substrate": {"formula": "Ca4As2O", "space_group": "I4/mmm", "lattice_lengths_A": [4.53, 4.53, 15.358], "face": "(001)", "cells_in_the_ending": 1, "outer_planes_before_relaxing": "Ca, As at 0.5 Å, Ca₂O at 2.6 Å", "on_the_relaxed_bare_face": "each element's outermost atom lies at a depth of 0.0 Å for Ca, 0.4 Å for As and 2.5 Å for O", "hse06_gap_eV": 1.86, "r2scan_rvv10_gap_without_spin_orbit_coupling_eV": 1.55, "spin_orbit_coupling_included": true, "bare_ionisation_energy_eV": 3.91, "bare_electron_affinity_eV": 2.05}, "film": {"formula": "BiF3", "space_group": "Pnma", "lattice_lengths_A": [6.781, 7.146, 4.369], "face": "(010)", "cells_in_the_ending": 1, "outer_planes_before_relaxing": "F₂, Bi₂F₂ at 1.3 Å, F₂ at 2.6 Å", "on_the_relaxed_bare_face": "each element's outermost atom lies at a depth of 0.0 Å for F and 1.3 Å for Bi", "note": "The lattice lengths are the unstrained crystal's, and the bare levels the strained film's.", "hse06_gap_eV": 5.42, "r2scan_rvv10_gap_without_spin_orbit_coupling_eV": 5.67, "spin_orbit_coupling_included": true, "bare_ionisation_energy_eV": 9.42, "bare_electron_affinity_eV": 4.0}, "fit": "2 cells of BiF₃(010) on 3 of Ca₄As₂O(001), with [001] along [010], in 61.6 Å² and 159 atoms; the film is strained by +3.7% and +0.2% in the plane and −1.1% along its normal", "values": {"valence_offset_eV": -4.63, "conduction_offset_eV": -1.07, "work_of_separation_J_per_m2": 1.0, "shortest_distance_across_A": 2.22, "interface_dipole_eV": 0.88, "alignment": "staggered (type II), with the lower conduction edge in BiF₃ and the higher valence edge in Ca₄As₂O"}, "standard_errors": {}, "definitions": {"valence_offset_eV": "The film's valence edge less the substrate's.", "conduction_offset_eV": "The film's conduction edge less the substrate's.", "work_of_separation_J_per_m2": "The energy to part the interface into two relaxed slabs, with the film still strained.", "shortest_distance_across_A": "The shortest distance between an atom of the substrate and one of the film.", "interface_dipole_eV": "How far joining raises the film's levels against the substrate's, from where a common vacuum level puts them."}, "search": ["the learned potential PET-MAD, with D3's dispersion, relaxed 32 placings, and has a work of separation of 1.17 J/m² for this one", "Ca₄As₂O ends, before relaxing and in one cell of its face, in Ca, As at 0.5 Å, Ca₂O at 2.6 Å", "BiF₃ ends, before relaxing and in one cell of its face, in F₂, Bi₂F₂ at 1.3 Å, F₂ at 2.6 Å"], "other_endings": [], "bonding": "shortest distance across 2.22 Å (F–Ca, the film's atom first); contacts within 1.17 times their covalent radii and 0.7 Å of both atoms' shortest: F–Ca 8.1 per nm² at 2.22–2.54 Å, Bi–As 1.6 per nm² at 2.56 Å", "structure": {"cell_A": [[4.53, 0.0, 0.0], [0.0, 13.591, 0.0], [0.0, 0.0, 57.6]], "symbols": "Ca As Ca Ca O As Ca Ca As Ca Ca O As Ca Ca As Ca Ca O As Ca Ca As Ca Ca O As Ca Ca As Ca Ca O As Ca Ca As Ca Ca O As Ca Ca As Ca Ca O As Ca Ca As Ca Ca O As Ca Ca As Ca Ca O As Ca F F Bi Bi F F F F F F Bi Bi F F F F F F Bi Bi F F F F F F Bi Bi F F F F F F Bi Bi F F F F F F Bi Bi F F F F F F Bi Bi F F F F F F Bi Bi F F F F F F Bi Bi F F F F F F Bi Bi F F F F F F Bi Bi F F F F F F Bi Bi F F F F", "substrate_atoms": 63, "positions_from_the_learned_potential_A": [[0.0, 0.0, 7.12], [2.26, 2.26, 7.53], [2.26, 0.0, 9.64], [4.53, 2.27, 9.64], [4.53, 13.59, 9.59], [2.27, 2.27, 11.74], [0.0, 0.0, 12.27], [2.27, 2.27, 14.68], [0.0, 0.0, 15.21], [0.0, 2.27, 17.32], [2.27, 0.0, 17.32], [2.27, 2.27, 17.32], [4.53, 4.53, 19.42], [2.27, 2.27, 19.95], [0.0, 0.0, 22.36], [2.27, 2.27, 22.89], [2.26, 0.1, 25.05], [0.0, 2.29, 24.95], [0.0, 13.58, 24.73], [2.28, 2.41, 27.0], [4.43, 4.54, 27.97], [0.0, 4.53, 7.12], [2.26, 6.79, 7.53], [2.26, 4.53, 9.64], [4.53, 6.8, 9.64], [4.53, 4.53, 9.59], [2.27, 6.8, 11.74], [0.0, 4.53, 12.27], [2.27, 6.8, 14.68], [0.0, 4.53, 15.21], [0.0, 6.8, 17.32], [2.27, 4.53, 17.32], [2.27, 6.8, 17.32], [4.53, 9.06, 19.42], [2.27, 6.8, 19.95], [0.0, 4.53, 22.36], [2.27, 6.8, 22.89], [2.26, 4.55, 24.99], [0.01, 6.75, 24.98], [4.53, 4.54, 24.72], [2.31, 6.79, 27.1], [4.52, 8.77, 27.63], [0.0, 9.06, 7.12], [2.26, 11.32, 7.53], [2.26, 9.06, 9.64], [4.53, 11.33, 9.64], [4.53, 9.06, 9.59], [2.27, 11.33, 11.74], [0.0, 9.06, 12.27], [2.27, 11.33, 14.68], [0.0, 9.06, 15.21], [0.0, 11.33, 17.32], [2.27, 9.06, 17.32], [2.27, 11.33, 17.32], [4.53, 13.59, 19.42], [2.27, 11.33, 19.95], [0.0, 9.06, 22.36], [2.27, 11.33, 22.89], [2.27, 8.96, 24.95], [4.52, 11.36, 24.99], [0.01, 9.07, 25.03], [2.21, 11.19, 27.08], [0.15, 0.93, 28.41], [1.58, 4.03, 50.48], [2.72, 7.43, 50.48], [2.8, 2.51, 49.2], [1.5, 5.9, 49.2], [3.56, 5.1, 49.15], [0.74, 8.5, 49.15], [2.76, 7.4, 47.85], [1.54, 3.99, 47.85], [3.76, 2.79, 46.92], [0.55, 6.18, 46.93], [3.53, 7.68, 45.61], [0.75, 4.28, 45.62], [2.89, 5.24, 45.62], [1.42, 1.84, 45.62], [0.52, 6.2, 44.3], [3.79, 2.81, 44.29], [1.53, 3.99, 43.37], [2.77, 7.39, 43.38], [3.02, 2.59, 42.06], [1.28, 5.98, 42.07], [3.66, 4.96, 42.05], [0.64, 8.34, 42.05], [2.79, 7.39, 40.76], [1.5, 3.98, 40.76], [3.77, 2.81, 39.83], [0.52, 6.2, 39.84], [3.55, 7.6, 38.53], [0.75, 4.2, 38.53], [2.9, 5.24, 38.52], [1.4, 1.84, 38.53], [0.52, 6.2, 37.23], [3.79, 2.81, 37.23], [1.53, 3.99, 36.3], [2.77, 7.39, 36.31], [2.9, 2.59, 35.13], [1.25, 6.05, 35.06], [3.68, 5.02, 35.02], [0.71, 8.36, 34.93], [2.8, 7.4, 33.54], [1.53, 4.06, 33.73], [3.7, 2.82, 32.7], [0.52, 6.2, 32.64], [3.53, 7.83, 31.42], [0.82, 4.31, 31.56], [2.88, 5.06, 31.33], [1.38, 1.75, 31.72], [0.48, 5.63, 29.82], [4.4, 2.73, 29.73], [1.58, 10.83, 50.48], [2.72, 0.63, 50.48], [2.8, 9.3, 49.2], [1.5, 12.7, 49.2], [3.56, 11.9, 49.15], [0.74, 1.7, 49.15], [2.76, 0.6, 47.85], [1.54, 10.79, 47.85], [3.76, 9.59, 46.92], [0.55, 12.98, 46.93], [3.53, 0.88, 45.61], [0.75, 11.07, 45.62], [2.89, 12.04, 45.62], [1.42, 8.64, 45.62], [0.52, 13.0, 44.3], [3.79, 9.6, 44.29], [1.53, 10.78, 43.37], [2.77, 0.6, 43.38], [3.02, 9.39, 42.06], [1.28, 12.78, 42.07], [3.66, 11.75, 42.05], [0.64, 1.54, 42.05], [2.79, 0.59, 40.76], [1.5, 10.78, 40.76], [3.77, 9.61, 39.83], [0.52, 13.0, 39.84], [3.55, 0.81, 38.53], [0.75, 11.0, 38.53], [2.9, 12.03, 38.52], [1.4, 8.63, 38.53], [0.52, 13.0, 37.23], [3.79, 9.6, 37.23], [1.53, 10.78, 36.3], [2.77, 0.6, 36.31], [2.97, 9.42, 34.94], [1.2, 12.65, 34.99], [3.7, 11.72, 35.03], [0.77, 1.65, 34.9], [3.01, 0.5, 33.71], [1.57, 10.79, 33.79], [3.72, 9.57, 32.57], [0.63, 12.98, 32.66], [3.87, 0.86, 31.78], [2.32, 11.52, 29.62], [4.49, 12.49, 29.68], [1.46, 8.39, 31.08], [2.25, 0.18, 29.49], [3.81, 9.41, 29.68]], "relaxed_positions_A": [[0.0, 0.0, 7.12], [2.26, 2.26, 7.53], [2.26, 0.0, 9.64], [4.53, 2.27, 9.64], [4.53, 13.59, 9.59], [2.27, 2.27, 11.74], [0.0, 0.0, 12.27], [2.27, 2.27, 14.68], [0.0, 0.0, 15.21], [0.0, 2.27, 17.32], [2.27, 0.0, 17.32], [2.27, 2.27, 17.32], [4.53, 4.53, 19.42], [2.27, 2.27, 19.95], [0.0, 0.0, 22.36], [2.27, 2.27, 22.89], [2.26, 0.11, 25.06], [-0.0, 2.29, 24.97], [-0.0, 13.59, 24.78], [2.28, 2.41, 27.06], [4.53, 4.67, 27.64], [0.0, 4.53, 7.12], [2.26, 6.79, 7.53], [2.26, 4.53, 9.64], [4.53, 6.8, 9.64], [4.53, 4.53, 9.59], [2.27, 6.8, 11.74], [0.0, 4.53, 12.27], [2.27, 6.8, 14.68], [0.0, 4.53, 15.21], [0.0, 6.8, 17.32], [2.27, 4.53, 17.32], [2.27, 6.8, 17.32], [4.53, 9.06, 19.42], [2.27, 6.8, 19.95], [0.0, 4.53, 22.36], [2.27, 6.8, 22.89], [2.27, 4.54, 24.97], [0.0, 6.78, 24.93], [4.53, 4.55, 24.88], [2.28, 6.82, 27.05], [4.49, 8.8, 27.57], [0.0, 9.06, 7.12], [2.26, 11.32, 7.53], [2.26, 9.06, 9.64], [4.53, 11.33, 9.64], [4.53, 9.06, 9.59], [2.27, 11.33, 11.74], [0.0, 9.06, 12.27], [2.27, 11.33, 14.68], [0.0, 9.06, 15.21], [0.0, 11.33, 17.32], [2.27, 9.06, 17.32], [2.27, 11.33, 17.32], [4.53, 13.59, 19.42], [2.27, 11.33, 19.95], [0.0, 9.06, 22.36], [2.27, 11.33, 22.89], [2.26, 9.0, 24.93], [4.52, 11.37, 24.98], [-0.0, 9.08, 25.02], [2.21, 11.2, 27.08], [0.12, 0.79, 28.31], [1.62, 3.86, 50.39], [2.76, 7.26, 50.39], [2.84, 2.34, 49.11], [1.54, 5.73, 49.12], [3.6, 4.93, 49.06], [0.78, 8.33, 49.06], [2.8, 7.23, 47.76], [1.58, 3.83, 47.76], [3.8, 2.62, 46.84], [0.59, 6.01, 46.84], [3.57, 7.51, 45.53], [0.79, 4.11, 45.53], [2.93, 5.08, 45.53], [1.46, 1.67, 45.53], [0.56, 6.04, 44.21], [3.83, 2.64, 44.21], [1.56, 3.82, 43.29], [2.81, 7.23, 43.29], [3.06, 2.42, 41.98], [1.31, 5.82, 41.98], [3.7, 4.79, 41.97], [0.68, 8.17, 41.97], [2.83, 7.22, 40.67], [1.54, 3.81, 40.68], [3.81, 2.65, 39.75], [0.56, 6.04, 39.75], [3.59, 7.43, 38.44], [0.79, 4.03, 38.44], [2.94, 5.07, 38.43], [1.44, 1.67, 38.45], [0.56, 6.04, 37.15], [3.83, 2.64, 37.14], [1.56, 3.82, 36.22], [2.81, 7.23, 36.23], [2.92, 2.37, 35.01], [1.3, 5.84, 34.93], [3.72, 4.87, 34.93], [0.74, 8.17, 34.84], [2.83, 7.2, 33.46], [1.56, 3.87, 33.65], [3.77, 2.61, 32.69], [0.54, 5.96, 32.55], [3.59, 7.64, 31.31], [0.87, 4.08, 31.44], [2.9, 4.89, 31.31], [1.44, 1.52, 31.78], [0.46, 5.35, 29.71], [4.22, 2.21, 29.97], [1.62, 10.66, 50.39], [2.76, 0.47, 50.39], [2.84, 9.13, 49.11], [1.54, 12.53, 49.12], [3.6, 11.73, 49.06], [0.78, 1.54, 49.06], [2.8, 0.43, 47.76], [1.58, 10.62, 47.76], [3.8, 9.42, 46.84], [0.59, 12.81, 46.84], [3.57, 0.71, 45.53], [0.79, 10.91, 45.53], [2.93, 11.87, 45.53], [1.46, 8.47, 45.53], [0.56, 12.83, 44.21], [3.83, 9.44, 44.21], [1.56, 10.62, 43.29], [2.81, 0.43, 43.29], [3.06, 9.22, 41.98], [1.31, 12.61, 41.98], [3.7, 11.59, 41.97], [0.68, 1.38, 41.97], [2.83, 0.42, 40.67], [1.54, 10.61, 40.68], [3.81, 9.44, 39.75], [0.56, 12.83, 39.75], [3.59, 0.64, 38.44], [0.79, 10.83, 38.44], [2.94, 11.87, 38.43], [1.44, 8.47, 38.45], [0.56, 12.83, 37.15], [3.83, 9.44, 37.14], [1.56, 10.62, 36.22], [2.81, 0.43, 36.23], [3.0, 9.21, 34.83], [1.24, 12.46, 34.84], [3.76, 11.51, 34.92], [0.78, 1.48, 34.87], [3.02, 0.34, 33.72], [1.63, 10.6, 33.69], [3.78, 9.36, 32.53], [0.65, 12.77, 32.66], [3.86, 0.69, 31.69], [2.3, 11.43, 29.62], [4.47, 12.39, 29.68], [1.5, 8.17, 31.05], [2.23, 0.06, 29.52], [3.84, 9.32, 29.69]], "largest_force_eV_per_A": 0.07}, "notes_on_the_results": {"warnings": ["The joined cell has rearranged, moving an atom of Bi in BiF₃ by 2.4 Å, and another search could end elsewhere.", "The crystals have begun to react or mix, and the values include that. These atoms have lost at least half of their shortest bonds to their own crystal, and are bonded to the other: 1 Ca of Ca₄As₂O (from O to F), 1 F of BiF₃ (from Bi to Ca) and 1 Bi of BiF₃ (from F to As).", "The comparison with measurements had no search of the whole zone, and took every spin–orbit shift from r²SCAN, so it doesn't test how the edges of BiF₃ are found here."]}, "run_times": ["structure search with the learned potential PET-MAD and D3 (159 atoms): 586 s on 16 vCPUs (AMD EPYC).", "r²SCAN+rVV10 potentials and edges of a bulk crystal in our DFT code, 2 runs (7 to 16 atoms): 5 to 6 s each on 16 vCPUs (AMD EPYC).", "HSE06 band edges of a bulk crystal in our DFT code, 2 runs (7 to 16 atoms): 9 to 12 s each on 16 vCPUs (AMD EPYC, Intel Xeon).", "r²SCAN+rVV10 relaxation of a slab in our DFT code, 3 runs (63 to 159 atoms): 44 to 2,396 s each on 16 vCPUs (Intel Xeon).", "r²SCAN+rVV10 single point of a slab in our DFT code, 3 runs (63 to 159 atoms): 54 to 338 s each on 16 vCPUs (AMD EPYC, Intel Xeon).", "HSE06 band edges of Ca₄As₂O, at listed points and over the zone, in our DFT code (7 atoms): 11 s on 16 vCPUs (AMD EPYC).", "HSE06 band edges of BiF₃, at listed points and over the zone, in our DFT code (16 atoms): 13 s on 16 vCPUs (AMD EPYC).", "HSE06 band edges of BiF₃ over the zone, without and with spin–orbit coupling, each started from r²SCAN, in our DFT code (16 atoms): 72 s on 16 vCPUs (Intel Xeon)."]}